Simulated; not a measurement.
{"property": "nucleation of a metal on a surface: a small cluster, flat against heaped", "metal": "Al", "atoms": 5, "substrate": "Ru(0001), with a full layer of H in fcc hollows", "series": ["Al clusters on Ru(0001), with a full layer of H in fcc hollows, by the number of atoms", "Clusters of 5 atoms on Ru(0001), with a full layer of H in fcc hollows, by the metal", "Clusters of 5 Al atoms, by the substrate"], "slab": "The slab was cut from the bulk crystal, with 4 atomic layers. The lowest 2 are held at the bulk's places. Its cell has 80 atoms.", "method": "Plane-wave PAW DFT, with a dipole correction, a 3×3 k-mesh and 0.15 eV of Gaussian smearing, from which the energies are extrapolated to none. r²SCAN+rVV10 (cutoff 510 eV) chose the structures. RPBE (510 eV) and PBEsol (510 eV) relaxed those again wherever they give a value, with no wider search. All are on r²SCAN+rVV10's lattice. In the DFT code each final energy had a search for lower electronic states with collinear spins, which doesn't try every magnetic order. There is no spin–orbit, zero-point or thermal term, and no vibrations were calculated. The free atom is in each method's lowest state, which needn't be the real atom's.", "search": "The learned potentials PET-MAD-S v1.6.0 and PET-OMat-S v1.0.0 (with D3) and a third one relaxed 470 random, grown and altered starts, and any that split or came within 4.3 Å of its periodic image was dropped. r²SCAN+rVV10 at 450 eV on a 2×2 k-mesh shifted off Γ began to relax 24 of their low structures, and went on with 9, of which 5 had the full settings. A potential also chose some of the relaxations' steps, but every structure here ends on DFT's own forces (at most 0.06 eV/Å, or 0.08 in the other relaxed methods).", "definitions": "A cluster is heaped if an atom sits on top of others, or stands over 1.2 Å above one and clearly further from the slab, so an upright one counts. Any other is called flat, and can be tilted, puckered or even three-dimensional. Either may be a saddle. One under which a bond of the slab has parted counts apart, as reacted. Reactions, alloying and defects weren't searched for. But for their difference, the energies are of the lower of flat and heaped, and a positive binding is a gain.", "known_errors": "This method missed our own marks against measurements. In r²SCAN+rVV10, dimers' binding on metals had a median error of 47% (0.09 eV; always guessing the measured median gives 34%), too strong in 6 of 14, with the right sign in 10 of 11 changes over 0.1 eV. Lone atoms' binding, nearly all on metals, had a median error of 26% (0.53 eV; always guessing the measured median gives 15%), too strong in 21 of 26, with the right sign in 48 of 62 changes over 0.1 eV. Whether the flat cluster of six is the lower gave the observed wetting in 50 of 59 pairs, and wrongly said 'wets' in 9 and 'does not wet' in 0, while guessing that metals alone are wetted gets 50. No nitride, silica or passivated face was among these. A search of twice the effort from another seed, on 25 random pairs of this sort, ended over 0.1 eV lower for 8 of 129 structures and as much higher for 1 (by at most 1.2 eV, or 11% of that one's binding against free atoms). It found 6 forms that the first hadn't, and missed 3. With a denser mesh (and a metal one layer thicker) or a wider sheet, the binding per atom of 12 clusters of four against free atoms moved by at most 0.09 eV (2%). Heaped less flat moved by at most 0.11 eV (10% of its mean size), but for one case whose new search missed the lowest heap, by 2.0 eV.", "doubts": ["Some of these results are doubtful; see the notes after them."], "energies_eV": {"heaped less flat, for the whole cluster (positive if flat is lower)": {"r²SCAN+rVV10": 0.39, "RPBE": 0.17, "PBEsol": 0.58}, "binding per atom, against lone adatoms": {"r²SCAN+rVV10": 0.52, "RPBE": 0.49, "PBEsol": 0.54}, "binding of the last atom, against a lone adatom": {"r²SCAN+rVV10": 0.63, "RPBE": 0.58, "PBEsol": 0.69}, "energy per atom over the bulk metal": {"r²SCAN+rVV10": 0.21, "RPBE": 0.33, "PBEsol": 0.16}, "binding per atom, against free atoms": {"r²SCAN+rVV10": 3.53, "RPBE": 2.83, "PBEsol": 3.64}, "binding against two clusters, of 3 and 2 atoms": {"r²SCAN+rVV10": 0.35, "RPBE": 0.4}}, "agreement_on_the_sign": {"heaped less flat, for the whole cluster (positive if flat is lower)": "all 3 methods agree", "binding per atom, against lone adatoms": "all 3 methods agree"}, "reacted_over_the_lowest_intact_in_r²SCAN+rVV10_eV": -0.51, "structures_in_r²SCAN+rVV10": {"surface_cell_ang": [[10.79, 0.0], [-5.39, 9.34]], "flat": {"shape": "planar", "raised_atoms": 0, "distances_between_neighbours_ang": [2.63, 2.66, 2.66, 2.74, 2.74, 2.86, 2.86], "each_atom's_nearest_in_the_slab_ang": ["H 2.06, H 2.06, H 2.33, Ru 2.49, Ru 2.65, Ru 2.76", "H 2.12, H 2.19, H 2.19, Ru 2.51, Ru 2.71, Ru 2.71", "H 2.02, H 2.14, H 2.20, Ru 2.54, Ru 2.58, Ru 2.60", "H 2.06, H 2.06, H 2.33, Ru 2.49, Ru 2.65, Ru 2.76", "H 2.02, H 2.14, H 2.20, Ru 2.54, Ru 2.58, Ru 2.60"], "heights_over_the_clean_slab's_highest_atom_but_H_ang": [2.13, 2.12, 2.09, 2.13, 2.09], "largest_move_of_a_slab_atom_but_H_ang": 0.17, "atoms'_Hirshfeld_moments_muB": [0.0, 0.0, 0.0, 0.0, 0.0], "moment_of_the_cell_muB": 0.0, "work_function_eV": 4.37, "binding_within_the_cluster_lifted_off_and_frozen_eV": 9.0, "binding_of_that_frozen_cluster_to_the_slab_eV": 8.64, "distance_to_its_periodic_image_ang": 5.5, "atoms_from_its_middle_ang": ["Al -0.61 1.87 0.02", "Al 0.93 -0.54 0.01", "Al -0.53 -2.76 -0.02", "Al -1.93 -0.41 0.02", "Al 2.13 1.84 -0.02"], "nearest_slab_atoms_ang": ["H -0.50 -4.49 -1.05", "H 3.64 2.68 -1.05", "H -3.74 0.00 -0.86", "H -1.88 3.24 -0.86", "H -0.51 0.30 -1.31", "H 0.93 3.43 -0.80", "H -2.50 -2.52 -0.80", "H 1.50 -2.48 -0.83", "H 2.90 -0.06 -0.83", "Ru -3.19 -1.26 -1.94", "Ru -0.50 3.40 -1.94", "Ru 2.21 -1.28 -2.01", "Ru 2.19 3.39 -2.03", "Ru -1.84 -3.59 -2.03", "Ru 3.54 1.05 -2.03", "Ru 0.86 -3.60 -2.03", "Ru 0.87 1.07 -2.17", "Ru -0.49 -1.29 -2.17", "Ru -1.90 1.10 -2.17", "H -3.04 -4.47 -1.04", "H 3.59 -2.07 -1.08", "H -4.58 -2.05 -1.06", "H -0.51 4.99 -1.06", "H 2.12 -4.46 -1.09", "H 4.92 0.39 -1.09"]}, "heaped": {"shape": "three-dimensional", "raised_atoms": 1, "distances_between_neighbours_ang": [2.59, 2.59, 2.63, 2.67, 2.67, 2.84, 2.84, 3.17, 3.39], "each_atom's_nearest_in_the_slab_ang": ["H 1.96, H 2.15, Ru 2.45, Ru 2.59, Ru 2.80", "H 1.95, H 2.15, H 2.15, Ru 2.45, Ru 2.61, Ru 2.61", "H 1.96, H 2.15, Ru 2.45, Ru 2.59, Ru 2.80", "H 3.49", "H 2.03, H 2.18, H 2.18, Ru 2.58, Ru 2.58, Ru 2.58"], "heights_over_the_clean_slab's_highest_atom_but_H_ang": [2.09, 2.05, 2.09, 4.05, 2.12], "largest_move_of_a_slab_atom_but_H_ang": 0.21, "bader_charge_e": 4.92, "atoms'_Hirshfeld_moments_muB": [0.0, 0.0, 0.0, 0.5, 0.1], "moment_of_the_cell_muB": 0.9, "work_function_eV": 4.34, "binding_within_the_cluster_lifted_off_and_frozen_eV": 8.78, "binding_of_that_frozen_cluster_to_the_slab_eV": 8.46, "distance_to_its_periodic_image_ang": 7.2, "atoms_from_its_middle_ang": ["Al 0.66 -1.45 -0.39", "Al -2.00 -1.16 -0.43", "Al -0.93 1.29 -0.39", "Al 0.37 0.21 1.58", "Al 1.91 1.10 -0.36"], "nearest_slab_atoms_ang": ["H -0.71 -0.41 -1.69", "H -2.02 2.69 -1.21", "H 1.32 -3.10 -1.21", "H 3.41 1.97 -1.41", "H -2.59 -3.08 -1.19", "H -3.96 -0.70 -1.19", "H 2.69 -0.76 -1.18", "H 0.69 2.71 -1.18", "Ru -3.40 -1.96 -2.27", "Ru -0.71 2.74 -2.36", "Ru 2.01 -1.99 -2.36", "Ru 0.66 0.38 -2.50", "Ru 1.98 2.70 -2.38", "Ru 3.33 0.36 -2.38", "Ru -0.70 -2.02 -2.52", "Ru -2.10 0.40 -2.52", "H -0.69 4.32 -1.45", "H 3.39 -2.76 -1.45", "H 4.72 -0.28 -1.45", "H 2.11 4.22 -1.45", "H -4.77 -2.75 -1.41"]}, "reacted": {"shape": "planar", "distances_between_neighbours_ang": [2.53, 2.65, 2.67, 2.75, 2.75, 2.83], "each_atom's_nearest_in_the_slab_ang": ["H 1.70, H 1.72, Ru 2.48, Ru 2.57, Ru 2.59", "H 2.08, H 2.19, H 2.29, Ru 2.49, Ru 2.64, Ru 2.75", "H 2.12, Ru 2.62, Ru 2.69, Ru 2.69", "H 1.99, H 2.12, Ru 2.53, Ru 2.59, Ru 2.59", "H 1.69, Ru 2.56, Ru 2.58, Ru 2.61"], "heights_over_the_clean_slab's_highest_atom_but_H_ang": [2.03, 2.15, 2.17, 2.07, 2.06], "slab_bonds_parted": {"H–Ru": 8}, "largest_move_of_a_slab_atom_but_H_ang": 0.16, "atoms'_Hirshfeld_moments_muB": [0.0, 0.0, 0.0, 0.0, 0.0], "moment_of_the_cell_muB": 0.0, "work_function_eV": 4.32, "distance_to_its_periodic_image_ang": 5.4, "atoms_from_its_middle_ang": ["Al -1.58 -2.72 -0.07", "Al 1.15 1.88 0.05", "Al -0.36 -0.51 0.07", "Al -1.60 1.84 -0.02", "Al 2.38 -0.49 -0.03"], "nearest_slab_atoms_ang": ["H 3.85 -1.32 -0.24", "H -3.02 -3.60 -0.27", "H -0.33 -3.87 -0.35", "H -3.08 2.65 -1.06", "H 1.05 0.29 -1.29", "H -0.36 3.38 -0.79", "H 2.41 3.43 -0.84", "H 3.73 1.06 -0.90", "H 1.74 -2.45 -0.88", "H -2.93 -1.12 -0.94", "Ru -1.63 -1.27 -2.09", "Ru 1.09 3.37 -1.95", "Ru -1.61 3.39 -2.02", "Ru 1.06 -1.34 -2.05", "Ru -0.28 -3.65 -2.08", "Ru 2.47 1.07 -2.09", "Ru -0.31 1.05 -2.13", "Ru -2.98 -3.61 -2.06", "Ru -2.99 1.05 -2.06", "Ru 3.80 -1.30 -2.07", "H 0.98 4.96 -1.12", "H -1.69 4.99 -1.03", "H -4.42 0.29 -1.04"]}}, "lone_adatom": {"binding_against_the_free_atom_eV": {"r²SCAN+rVV10": 3.01, "RPBE": 2.34, "PBEsol": 3.1}, "in_r²SCAN+rVV10": {"each_atom's_nearest_in_the_slab_ang": ["H 1.96, H 1.96, H 1.96, Ru 2.59, Ru 2.59, Ru 2.59"], "heights_over_the_clean_slab's_highest_atom_but_H_ang": [2.09], "largest_move_of_a_slab_atom_but_H_ang": 0.07, "bader_charge_e": 1.29, "atoms'_Hirshfeld_moments_muB": [0.5], "moment_of_the_cell_muB": 0.1, "work_function_eV": 4.76}}, "free_atom's_unpaired_electrons": {"r²SCAN+rVV10": 1.0, "RPBE": 1.0, "PBEsol": 1.0}, "bulk_metal_cohesive_energy_eV": {"r²SCAN+rVV10": 3.74, "RPBE": 3.16, "PBEsol": 3.81}, "clean_slab_in_r²SCAN+rVV10": {"work_function_eV": 5.06}, "other_runs": "Those of the lone adatom, the clean slab and the other references are in this pair's record of two atoms, and each smaller cluster's in its own.", "notes_on_the_results": {"doubts": ["With 4 and 5 Al a learned potential gave a lower structure that came too near its periodic image, such as an endless chain, so a larger cell may hold a lower and longer shape.", "With 2, 3, 4 and 5 Al a reacted structure lies lower in r²SCAN+rVV10, so the intact ones that the energies use are only metastable."]}, "run_times": ["relaxations with a learned potential, and not DFT, 5 runs (85 atoms): 1 to 12 s each on one shared H100.", "search for a cluster's structures on the learned potential PET-MAD-S v1.6.0 (85 atoms): 528 s on 8 vCPUs (AMD EPYC).", "search for a cluster's structures on the learned potential PET-OMat-S v1.0.0 (85 atoms): 310 s on 8 vCPUs (AMD EPYC).", "r²SCAN+rVV10 points of a first look at a cluster, in the DFT code, 9 runs (85 atoms): 79 to 265 s each on 8 vCPUs (AMD EPYC, AMD EPYC 9755, Intel Xeon).", "r²SCAN+rVV10 points of a first look at a cluster (first steps chosen on PET-MAD-S v1.6.0, corrected to them), in the DFT code, 7 runs (85 atoms): 94 to 435 s each on 8 vCPUs (AMD EPYC 9755, Intel Xeon).", "r²SCAN+rVV10 points of a first look at a cluster (first steps chosen on PET-OMat-S v1.0.0, corrected to them), in the DFT code, 8 runs (85 atoms): 89 to 176 s each on 8 vCPUs (AMD EPYC, AMD EPYC 9755, Intel Xeon).", "r²SCAN+rVV10 points that relax a cluster (first steps chosen on PET-MAD-S v1.6.0, corrected to them), in the DFT code, 4 runs (85 atoms): 88 to 200 s each on 8 vCPUs (AMD EPYC, AMD EPYC 9755).", "r²SCAN+rVV10 points that relax a cluster (first steps chosen on PET-OMat-S v1.0.0, corrected to them), in the DFT code, 3 runs (85 atoms): 112 to 238 s each on 8 vCPUs (AMD EPYC, AMD EPYC 9755).", "r²SCAN+rVV10 points that relax a cluster, with the search for lower states (first steps chosen on PET-OMat-S v1.0.0, corrected to them), in the DFT code, 2 runs (85 atoms): 926 to 2,030 s each on 16 vCPUs (Intel Xeon).", "r²SCAN+rVV10 points that relax a cluster, with the search for lower states (first steps chosen on PET-MAD-S v1.6.0, corrected to them), in the DFT code, 2 runs (85 atoms): 2,387 to 3,415 s each on 16 vCPUs (Intel Xeon).", "r²SCAN+rVV10 points that relax a cluster, with the search for lower states, in the DFT code (85 atoms): 1,384 s on 16 vCPUs (Intel Xeon).", "RPBE points that relax a cluster, with the search for lower states (first steps chosen on PET-OMat-S v1.0.0, corrected to them), in the DFT code (85 atoms): 384 s on 16 vCPUs (Intel Xeon 6975P-C).", "PBEsol points that relax a cluster, with the search for lower states (first steps chosen on PET-OMat-S v1.0.0, corrected to them), in the DFT code (85 atoms): 921 s on 16 vCPUs (Intel Xeon).", "r²SCAN+rVV10 single points of a cluster lifted off its slab, with the search for lower states, in the DFT code, 2 runs (5 atoms): 127 to 139 s each on 8 vCPUs (AMD EPYC 9755).", "RPBE points that relax a cluster, with the search for lower states (first steps chosen on PET-MAD-S v1.6.0, corrected to them), in the DFT code (85 atoms): 487 s on 16 vCPUs (AMD EPYC).", "PBEsol points that relax a cluster, with the search for lower states (first steps chosen on PET-MAD-S v1.6.0, corrected to them), in the DFT code (85 atoms): 2,103 s on 16 vCPUs (Intel Xeon)."]}